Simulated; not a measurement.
{"formula": "Ra5HO4", "space_group": "C2/m", "property": "plasma frequency and Fermi velocity", "method": {"name": "r²SCAN", "program": "The DFT code and BoltzTraP2 26.3.1", "known_error": "In our tests on 28 metals, its plasma frequencies missed the measured ones by 13% in the median and were mostly too high, most of all in the magnets Fe and FeSn, at 1.7 and 2.6 times the measured."}, "notes": ["BoltzTraP2 interpolated the bands from 637 irreducible k-points. The sums over the Fermi surface are at 300 K, without spin–orbit coupling. The plasma frequency is Drude's, unscreened. All electrons are taken to have one mean free path λ, which isn't calculated. Correlations that make electrons heavier are left out.", "The remaining notes are on the crystal's structure and ground state.", "Nearly all the compounds of Ra from which the hull is built are copies of like elements' compounds, so a missing competing phase is likelier than usual."], "structure": {"cell": {"a": 13.513, "b": 4.038, "c": 10.001, "beta": 119.83}, "sites": [["Ra", "2a", 0, 0, 0], ["Ra", "4i", 0.2053, 0, 0.8094], ["Ra", "4i", 0.3953, 0, 0.6104], ["O", "4i", 0.1989, 0, 0.3065], ["O", "4i", 0.3965, 0, 0.0978], ["H", "2c", 0, 0, 0.5]], "relaxed_in": "r²SCAN", "starting_structure": "a guess, made by putting other elements into another crystal's structure, with its cell estimated from like compounds, by learned potentials and a fit to DFT's volumes"}, "values": {"plasma_frequency_eV": 2.51, "rms_fermi_velocity_1e5_m_per_s": 4.7, "resistivity_times_mean_free_path_1e-16_ohm_m2": 37.8, "lowest_plasma_frequency_eV": 2.23, "highest_plasma_frequency_eV": 2.78, "resistivity_times_mean_free_path_along_best_axis_1e-16_ohm_m2": 31.5, "resistivity_times_mean_free_path_along_worst_axis_1e-16_ohm_m2": 46.0}, "ground_state": {"method": "r²SCAN", "program": "dft", "energy_above_hull_meV_per_atom": 60, "magnetic_order": "none"}, "notes_on_the_results": {"notes": ["The plasma frequency is 2.78 eV along b, 2.49 at 9° from a and 2.23 at 9° from the normal to the ab plane, with a root mean square of 2.51. On their own k-mesh, these sums have 0.26 states per eV and atom at the Fermi level.", "The resistivity times λ is 31.5 × 10⁻¹⁶ Ω m² along b, 38.7 at 7° from a and 46.0 at 7° from the normal to the ab plane, with a harmonic mean of 37.8."]}, "run_times": {"this_property": ["r²SCAN single point with band energies, 5 runs (10 atoms, 200 k-points): from 14 s (bands at 88 k-points) to 55 s (bands at 637 k-points) on 16 vCPUs (Intel Xeon), summing to 2.7 min.", "BoltzTraP2, band interpolation and Boltzmann transport, 3 runs (10 atoms, 3 bands): from 3 s (88 irreducible k-points) to 5 s (637 irreducible k-points) on 4 vCPUs (AMD EPYC), summing to 11 s.", "Together these used 43 vCPU-minutes."]}}